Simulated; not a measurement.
{"material": "Pm-3m ScAl₃(110) on I-42d CuInS₂(110)", "family": "metals on semiconductors and insulators", "design": {"substrate": "CuInS2", "film": "ScAl3", "fit": 1}, "method": "One abrupt interface between two stoichiometric slabs in vacuum, at 0 K, with the film strained to the substrate. Indices are on the axes of each space group's standard setting. Each crystal was relaxed beforehand in r²SCAN+rVV10 in VASP. The learned potential PET-MAD ranked its faces and endings, and with D3 chose the arrangement, and but for magnetic metals and some other magnets set the film's thinning and inner displacements and each slab's far face, which DFT holds as they are. r²SCAN+rVV10 in our DFT code (PAW, 480 eV, dipole correction) relaxed up to 6 Å on each side of the interface, and the same atoms of each slab alone, for up to three pairs of endings. The values are those of the pair with the highest work of separation less the cost of its two cuts, which is the potential's less what the bare slabs gain in DFT. Band edges are those of the unstrained bulk crystals in HSE06, plus any spin–orbit shift from r²SCAN in VASP, lined up by the atoms' potentials in each slab's middle, and followed to the interface along any field there.", "check_against_measurements": {"summary": "The barriers were compared with published measurements on 249 pairs, whatever face was measured and with a pair's two barriers related by its measured gap, and were 0.45 eV off for electrons and 0.53 for holes (root mean square), with the largest misses on wide gaps. Their differences between two substrates under one metal beat predicting none, though for electrons only narrowly without the gaps of over 5 eV, but those between two metals on one substrate didn't: they were 0.44 eV off against 0.38, though 70% of those measured at 0.2 eV or more had the right sign. The works were compared with those of 62 pairs, mostly from liquid drops on ceramics or glass and then raised by 28% (the median by which the solid metals' calculated surface energies exceed their liquids' measured surface tensions), and were 0.76 J/m² too high on average, most of all on nitrides, SiC and diamond, and their differences were worse than predicting none (1.04 against 0.54 J/m²). The dipole is unchecked. Where two metals' barriers were calculated to differ by 0.65 eV or more, the measured difference was typically a third of that, so a ranking of metals is the calculation's, and may not hold in real contacts. The 25 electron barriers that were calculated at 0.6 eV or less, with 1.5 eV or more for holes, were 0.5 eV too low on average. About a fifth of the library was added after this comparison: most of its magnets, ordered alloys and semimetals, every crystal of over 24 atoms, and those with Pr, Nd or a noble gas. Eleven electron barriers with those metals, seven of them Cr's, were then 0.77 eV off, or 0.43 without Cr on BN, which was 2.2 eV too low. Three more were stopped unfinished.", "properties": {"electron barrier": {"bar": "missed, with an error in a change of substrate of 0.63 eV, against a bar of 0.40 and 1.31 for predicting no change", "least_change_taken_as_resolved": "0.65 eV"}, "hole barrier": {"bar": "missed, with an error in a change of substrate of 0.80 eV, against a bar of 0.40 and 1.71 for predicting no change", "least_change_taken_as_resolved": "0.8 eV"}}, "failed": {"a barrier's change between two metals on one substrate": "an error of 0.44 eV, against a bar of 0.40 and 0.38 for predicting no change", "work of separation": "an error in a change of 1.04 J/m², against a bar of 0.45 and 0.54 for predicting no change"}}, "known_limit": "Against measurements of liquid metals on crystals with a gap, this method's works of separation did worse than predicting no change. They are those of ideal, clean faces, and can be many times the measured ones, above all on diamond, SiC and nitrides. Our DFT code often warns that a k-mesh, which is shifted off Γ, lacks the crystal's symmetry. For 107 bulk crystals with that warning, the HSE06 gaps were within 0.1 eV of VASP's. Its effect on the slabs is untested.", "warnings": ["Nothing tests how far the two crystals would react in time, or whether this interface could be grown. Other faces, endings or oxygen contents can give very different values."], "caution": "Some of these results are doubtful; see the notes after them.", "substrate": {"formula": "CuInS2", "space_group": "I-42d", "lattice_lengths_A": [5.497, 5.497, 11.102], "face": "(110)", "cells_in_the_ending": 1, "outer_planes_before_relaxing": "CuInS₂, CuInS₂ at 2.1 Å", "on_the_relaxed_bare_face": "each element's outermost atom lies at a depth of 0.0 Å for S, 0.7 Å for In and 0.8 Å for Cu", "hse06_gap_eV": 1.19, "r2scan_rvv10_gap_without_spin_orbit_coupling_eV": 0.36, "spin_orbit_coupling_included": true, "bare_ionisation_energy_eV": 5.83, "bare_electron_affinity_eV": 4.64}, "film": {"formula": "ScAl3", "space_group": "Pm-3m", "lattice_lengths_A": [4.079, 4.079, 4.079], "face": "(110)", "cells_in_the_ending": 1, "outer_planes_before_relaxing": "ScAl, Al₂ at 1.4 Å, ScAl at 2.9 Å", "on_the_relaxed_bare_face": "each element's outermost atom lies at a depth of 0.0 Å for Sc and 0.0 Å for Al", "note": "The lattice lengths are the unstrained crystal's, and the bare levels the strained film's.", "bare_work_function_eV": 3.42}, "fit": "2 cells of ScAl₃(110) on 1 of CuInS₂(110), with [1-1-1] along [1-11], in 43.2 Å² and 80 atoms; the film is strained by −3.8% and −4.7% in the plane and +2.8% along its normal", "values": {"electron_barrier_eV": 0.01, "hole_barrier_eV": 1.17, "work_of_separation_J_per_m2": 1.86, "shortest_distance_across_A": 2.46, "interface_dipole_eV": -1.24}, "standard_errors": {"electron_barrier_eV": 0.2, "hole_barrier_eV": 0.2, "interface_dipole_eV": 0.2}, "definitions": {"electron_barrier_eV": "The substrate's conduction edge less the Fermi level.", "hole_barrier_eV": "The Fermi level less the substrate's valence edge.", "work_of_separation_J_per_m2": "The energy to part the interface into two relaxed slabs, with the film still strained.", "shortest_distance_across_A": "The shortest distance between an atom of the substrate and one of the film.", "interface_dipole_eV": "How far joining raises the film's levels against the substrate's, from where a common vacuum level puts them.", "standard_errors": "Rough allowances for tied endings, a field in a slab, charge in r²SCAN's bands or a semimetal's gap on the k-mesh. They aren't statistical, and leave out the method's own error."}, "search": ["the learned potential PET-MAD, with D3's dispersion, relaxed 32 placings of 2 pairs of endings, and has a work of separation of 2.00 J/m² for this one", "CuInS₂ ends, before relaxing and in one cell of its face, in CuInS₂, CuInS₂ at 2.1 Å", "ScAl₃ ends, before relaxing and in one cell of its face, in ScAl, Al₂ at 1.4 Å, ScAl at 2.9 Å"], "other_endings": ["in the same DFT with ScAl₃ ending in Al₂, ScAl at 1.4 Å, Al₂ at 2.9 Å, which ranks 0.50 J/m² behind: electron barrier −0.23 eV, hole barrier 1.42 eV, dipole −0.26 eV and work of separation 1.36 J/m², with a bare work function of 4.15 eV for ScAl₃ and Al–S nearest across (its joined cell's furthest atom, of In, moved 0.96 Å; less sure, for charge in r²SCAN's own bands and a negative barrier)"], "bonding": "shortest distance across 2.46 Å (Al–Cu, the film's atom first); contacts within 1.17 times their covalent radii and 0.7 Å of both atoms' shortest: Al–Cu 2.3 per nm² at 2.46 Å, Al–In 2.3 per nm² at 2.61 Å, Sc–S 9.3 per nm² at 2.69–2.81 Å, Sc–Cu 2.3 per nm² at 2.75 Å, Sc–In 2.3 per nm² at 3.06 Å", "structure": {"cell_A": [[6.777, 0.0, 0.0], [-2.318, 6.368, 0.0], [0.0, 0.0, 48.0]], "symbols": "S Cu In S S Cu In S S Cu In S S Cu In S S Cu In S S Cu In S S Cu In S S Cu In S S Cu In S S Cu In S S Cu In S S Cu In S Al Al Sc Al Al Al Sc Al Al Al Sc Al Al Al Sc Al Al Al Sc Al Al Al Sc Al Al Al Sc Al Al Al Sc Al", "substrate_atoms": 48, "positions_from_the_learned_potential_A": [[5.7, 0.84, 7.01], [-0.85, 2.98, 7.69], [1.35, 6.0, 7.62], [1.05, 3.77, 6.89], [4.34, 3.92, 8.96], [2.06, 3.31, 8.87], [0.07, 0.03, 9.04], [2.33, 0.98, 9.18], [1.14, 4.06, 10.86], [1.09, 6.37, 10.97], [5.59, 3.18, 10.97], [5.59, 0.7, 11.1], [2.19, 0.7, 12.81], [0.0, 0.0, 12.92], [2.23, 3.18, 12.92], [4.55, 4.07, 13.03], [5.7, 0.89, 14.75], [-1.16, 3.18, 14.86], [3.39, -0.0, 14.86], [1.03, 3.89, 14.98], [4.42, 3.89, 16.7], [2.23, 3.18, 16.81], [0.0, 0.0, 16.81], [2.32, 0.89, 16.92], [1.16, 4.07, 18.64], [3.39, -0.0, 18.75], [-1.16, 3.18, 18.75], [5.58, 0.7, 18.86], [2.19, 0.7, 20.58], [0.0, 0.0, 20.7], [2.23, 3.18, 20.7], [4.55, 4.07, 20.81], [5.7, 0.89, 22.53], [-1.16, 3.18, 22.64], [3.39, -0.0, 22.64], [1.03, 3.89, 22.75], [4.4, 3.9, 24.45], [2.26, 3.13, 24.51], [0.01, 0.02, 24.58], [2.34, 0.86, 24.73], [1.12, 4.09, 26.26], [3.37, 0.01, 26.66], [5.57, 3.21, 26.51], [5.58, 0.72, 26.66], [2.35, 0.78, 28.53], [0.0, 0.23, 28.52], [1.82, 3.4, 28.48], [4.54, 4.05, 28.59], [1.51, 6.17, 41.11], [3.87, 4.52, 41.11], [6.12, 0.57, 39.57], [3.85, 2.16, 39.78], [3.84, 4.54, 38.17], [1.54, 6.15, 38.17], [3.85, 2.16, 36.67], [6.12, 0.56, 36.67], [1.54, 6.15, 35.18], [3.84, 4.54, 35.18], [6.12, 0.56, 33.78], [3.85, 2.17, 33.67], [3.86, 4.55, 32.2], [1.54, 6.18, 32.2], [3.82, 2.12, 30.4], [6.09, 0.57, 30.82], [-0.72, 2.98, 41.11], [1.64, 1.33, 41.11], [1.58, 3.75, 39.57], [-0.7, 5.34, 39.78], [1.61, 1.35, 38.17], [-0.69, 2.96, 38.17], [-0.7, 5.34, 36.67], [1.58, 3.75, 36.67], [-0.69, 2.96, 35.18], [1.61, 1.35, 35.18], [1.57, 3.76, 33.8], [-0.7, 5.34, 33.67], [1.6, 1.35, 32.23], [-0.73, 2.95, 32.17], [-0.71, 5.41, 30.41], [1.55, 3.79, 31.02]], "relaxed_positions_A": [[5.7, 0.84, 7.01], [-0.85, 2.98, 7.69], [1.35, 6.0, 7.62], [1.05, 3.77, 6.89], [4.34, 3.92, 8.96], [2.06, 3.31, 8.87], [0.07, 0.03, 9.04], [2.33, 0.98, 9.18], [1.14, 4.06, 10.86], [1.09, 6.37, 10.97], [5.59, 3.18, 10.97], [5.59, 0.7, 11.1], [2.19, 0.7, 12.81], [0.0, 0.0, 12.92], [2.23, 3.18, 12.92], [4.55, 4.07, 13.03], [5.7, 0.89, 14.75], [-1.16, 3.18, 14.86], [3.39, 0.0, 14.86], [1.03, 3.89, 14.98], [4.42, 3.89, 16.7], [2.23, 3.18, 16.81], [0.0, 0.0, 16.81], [2.32, 0.89, 16.92], [1.16, 4.07, 18.64], [3.39, 0.0, 18.75], [-1.16, 3.18, 18.75], [5.58, 0.7, 18.86], [2.19, 0.7, 20.58], [0.0, 0.0, 20.7], [2.23, 3.18, 20.7], [4.55, 4.07, 20.81], [5.7, 0.89, 22.53], [-1.16, 3.18, 22.64], [3.39, 0.0, 22.64], [1.03, 3.89, 22.75], [4.41, 3.9, 24.45], [2.25, 3.15, 24.54], [0.01, 0.01, 24.6], [2.33, 0.88, 24.71], [1.12, 4.1, 26.28], [3.36, 0.03, 26.6], [5.58, 3.2, 26.51], [5.59, 0.71, 26.67], [2.36, 0.75, 28.51], [0.02, 0.2, 28.53], [1.84, 3.34, 28.48], [4.52, 4.06, 28.57], [1.5, 6.18, 41.17], [3.86, 4.53, 41.17], [6.11, 0.58, 39.62], [3.84, 2.17, 39.84], [3.84, 4.55, 38.22], [1.53, 6.16, 38.23], [3.84, 2.17, 36.73], [6.12, 0.58, 36.72], [1.54, 6.16, 35.23], [3.83, 4.55, 35.23], [6.12, 0.57, 33.8], [3.84, 2.17, 33.73], [3.85, 4.56, 32.22], [1.55, 6.18, 32.22], [3.82, 2.14, 30.47], [6.11, 0.58, 30.85], [-0.73, 2.99, 41.17], [1.63, 1.35, 41.17], [1.57, 3.76, 39.62], [-0.71, 5.35, 39.84], [1.61, 1.36, 38.22], [-0.7, 2.98, 38.23], [-0.71, 5.35, 36.73], [1.57, 3.76, 36.72], [-0.7, 2.97, 35.23], [1.6, 1.36, 35.22], [1.57, 3.76, 33.83], [-0.7, 5.35, 33.74], [1.6, 1.35, 32.24], [-0.72, 2.96, 32.2], [-0.7, 5.4, 30.44], [1.55, 3.79, 31.03]], "largest_force_eV_per_A": 0.009}, "notes_on_the_results": {"warnings": ["The Fermi level has reached r²SCAN's own conduction band, whose carriers hold it back, so the barriers are less sure. The edges are read just behind the relaxed atoms."]}, "run_times": ["structure search with the learned potential PET-MAD and D3 (80 atoms): 131 s on 16 vCPUs (Intel Xeon).", "r²SCAN+rVV10 potentials and edges of a bulk crystal in our DFT code (8 atoms): 5 s on 16 vCPUs (AMD EPYC).", "HSE06 band edges of a bulk crystal in our DFT code (8 atoms): 9 s on 16 vCPUs (AMD EPYC).", "r²SCAN+rVV10 relaxation of a slab in our DFT code, 5 runs (32 to 80 atoms): 21 to 280 s each on 16 vCPUs (AMD EPYC, Intel Xeon).", "r²SCAN+rVV10 single point of a slab in our DFT code, 5 runs (32 to 80 atoms): 16 to 555 s each on 16 vCPUs (AMD EPYC, Intel Xeon)."]}